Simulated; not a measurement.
{"subject": "Diffusion of S along the Σ3 (111)[1-10] symmetric tilt boundary of Cu (fcc)", "series": ["Solutes and the host's own atoms diffusing along the Σ3 (111)[1-10] symmetric tilt boundary of Cu (fcc), in which the moving element changes", "Diffusion of S along grain boundaries of Cu (fcc), in which the boundary changes", "Diffusion of S along the Σ3 (111)[1-10] symmetric tilt boundary of metals, in which the host changes"], "method": "Plane-wave PAW r²SCAN, at a cutoff of 450 eV, with no spin–orbit coupling, zero-point energy, tunnelling or entropy. The periodic cell has 144 sites and one defect, 8.8 Å from its images. Its size is fixed, as are the atoms at its second boundary, 12.4 Å away. The perfect crystal's cell has 108 sites, and meshes that are about as dense. A learned potential proposed the defect's forms and the hops between them, some of several atoms at once, within about 4.5 Å of the boundary. An optimiser of ours then relaxed on r²SCAN's forces the forms that might be lowest, and the forms and saddles of the lowest routes, aiming at 0.03 eV/Å, on 6 k-points and with a Gaussian smearing of 0.25 eV. Those runs had no spin. It passed by those of the host's hops that the potential, corrected by the case's DFT results, put about 0.3 eV or more under their route's top. Hops in which atoms pass from site to site in a ring round the cell were left out. Each relaxed hop was traced from end to end, in steps that move no atom by more than about 1 Å, so a short one may have no points but its ends and its top. No frequencies were calculated. Each energy is a single point on 35 k-points, with a search for lower electronic states, extrapolated from a smearing of 0.15 eV. There the program solves a few k-points and interpolates to the rest, and the search's trials take a coarser mesh. The other methods are such single points on r²SCAN's deciding structures, on 35 k-points, scaled to their own volume of Cu: PBEsol (360 eV, lengths × 0.9964) and RPBE (360 eV, lengths × 1.0269). Lengths, charges and moments are r²SCAN's. A route is a chain of hops that carries S on without end, at least partly along the named direction, and its migration barrier is its highest point over that defect's lowest form. A guest and its vacancy or extra atom travel together, within about half the cell's width, so routes on which they part are left out. Each activation energy counts from the lowest state in its own cell, so where the boundary binds the mover it can have a higher one than the crystal and still carry more. An activation energy adds the cost of forming that defect from the lowest state of S in the same cell, with the host's atoms taken from or given to the perfect crystal.", "known_errors": "In random cases without a gap, a second search, twice as hard and on another potential, changed the easiest direction's value by 0.03 eV on average (2% of the mean value), and by over 0.1 eV in 4 of 32, and the other direction's by 0.02 eV on average (1% of the mean value), and by over 0.1 eV in 3 of 32. In tests, mostly of metals' grain boundaries, a new search in a cell of about twice the area changed the easiest direction's value by 0.15 eV on average (8% of the mean value), and by over 0.1 eV in 7 of 12, and the other direction's by 0.13 eV on average (6% of the mean value), and by over 0.1 eV in 3 of 11. One ordered boundary or interface at 0 K isn't a real one, which is more disordered and has many routes.", "lab_check": "This sort missed its lab check, of activation energies in metals. Differences between guests in one metal were off by 0.41 eV, or 148% of their measured size. Differences between metals' self-diffusion were off by 0.50 eV, or 54% of their measured size. Most guests' measurements are of the triple product, which includes segregation, and were compared with the route's top over the guest in the perfect crystal. The median of three of our higher-energy boundaries stood for a polycrystal. Each was taken in its easiest direction, though a real polycrystal needs the harder ones too.", "clean_boundary": {"method": "r²SCAN", "crystal": "fcc", "sigma": 3, "disorientation_deg": 60.0, "energy_J_m2": 0.024, "excess_volume_A": -0.0, "work_of_separation_J_m2": 3.15, "roomiest_hole_radius_A": 1.79, "roomiest_hole_radius_in_the_bulk_A": 1.79, "repeat_in_coincidence_cells": 1, "found_by": "A search of 3,379 trials on interatomic potentials, ranked by the learned PET-MAD, varied the grains' slide, the boundary's number of atoms and its repeat, at the crystal's composition. r²SCAN relaxed the lowest candidates, and this is the lowest of those that ended soundly, or the simplest that ties with it."}, "in_the_perfect_crystal": [{"defect": "S on a site", "searched": {"PET-MAD": {"starts": 5, "forms": 1}, "r²SCAN": {"forms": 1}}, "forms": [{"form": "A", "S": {"neighbours_A": {"Cu": [2.55, 2.55, 2.55, 2.56, 2.56, 2.56, 2.56, 2.56, 2.57, 2.57, 2.57, 2.57]}, "next_atom_beyond_those_A": 3.59, "Voronoi_volume_A3": 11.9, "from_the_nearest_Cu_site_A": 0.01, "Bader_charge_e": -0.75}, "over_the_lowest_form_eV": {"r²SCAN": 0.0}}], "lowest_form_over_the_lowest_state_of_S_here_eV": {"r²SCAN": 0.0, "PBEsol": 0.0, "RPBE": 0.0}}, {"defect": "S in place of Cu, with one Cu vacancy", "searched": {"PET-MAD": {"starts": 20, "forms": 5, "paths": 9}, "r²SCAN": {"forms": 1, "paths": 2}}, "forms": [{"form": "A", "S": {"neighbours_A": {"Cu": [2.4, 2.4, 2.41, 2.41, 2.55, 2.58, 2.7, 2.71, 2.72, 2.72, 2.81]}, "next_atom_beyond_those_A": 3.39, "Voronoi_volume_A3": 13.1, "from_the_nearest_Cu_site_A": 0.29, "Bader_charge_e": -0.74}, "emptiest_Cu_site_before_it_was_emptied": {"neighbours_A": {"Cu": [2.53, 2.53, 2.53, 2.53, 2.53, 2.53, 2.53, 2.53, 2.53, 2.53, 2.53, 2.53]}, "next_atom_beyond_those_A": 3.58, "Voronoi_volume_A3": 11.4}, "nearest_atom_to_that_site_now_A": 2.24, "S_to_that_A": 2.24, "over_the_lowest_form_eV": {"r²SCAN": 0.0}}], "lowest_form_over_the_lowest_state_of_S_here_eV": {"r²SCAN": 0.73, "PBEsol": 0.87, "RPBE": 0.64}, "main_hops": [{"hop": 1, "between_forms": ["A", "A"], "atoms_that_move_A": [["S", 1.96]], "S_at_the_top": {"neighbours_A": {"Cu": [2.25, 2.26, 2.29, 2.29]}, "next_atom_beyond_those_A": 2.73, "Voronoi_volume_A3": 14.4, "Bader_charge_e": -0.71}, "top_over_its_two_ends_eV": {"r²SCAN": [0.2, 0.2]}, "top_over_the_lowest_form_eV": {"r²SCAN": 0.2}}, {"hop": 2, "between_forms": ["A", "A"], "atoms_that_move_A": [["Cu", 2.5]], "Cu_at_the_top": {"neighbours_A": {"S": [2.25], "Cu": [2.34, 2.36, 2.36, 2.75, 2.75, 2.75, 2.76]}, "next_atom_beyond_those_A": 3.29, "Voronoi_volume_A3": 14.5, "Bader_charge_e": 0.2}, "top_over_its_two_ends_eV": {"r²SCAN": [0.74, 0.74]}, "top_over_the_lowest_form_eV": {"r²SCAN": 0.74}}], "lowest_route_in_any_direction": {"hops_in_a_repeat": 4, "repeat_A": 2.53, "highest_hop": 2, "migration_barrier_eV": {"r²SCAN": 0.74, "PBEsol": 0.74, "RPBE": 0.64}}}, {"defect": "S as an interstitial, or on a site beside an interstitial Cu atom", "not_calculated": "The learned potential put this defect's forms, and any routes that it found, over 1 eV above another's."}], "at_the_boundary": [{"defect": "S on a site", "searched": {"PET-MAD": {"starts": 15, "forms": 3}, "r²SCAN": {"forms": 3}}, "forms": [{"form": "A", "S": {"height_A": 2.05, "neighbours_A": {"Cu": [2.55, 2.55, 2.55, 2.55, 2.56, 2.56, 2.56, 2.57, 2.57, 2.57, 2.57, 2.57]}, "next_atom_beyond_those_A": 3.59, "Voronoi_volume_A3": 11.9, "from_the_nearest_Cu_site_A": 0.02, "Bader_charge_e": -0.75}, "over_the_lowest_form_eV": {"r²SCAN": 0.0}}, {"form": "B", "S": {"height_A": 4.1, "neighbours_A": {"Cu": [2.55, 2.55, 2.55, 2.55, 2.56, 2.56, 2.56, 2.56, 2.57, 2.57, 2.58, 2.58]}, "next_atom_beyond_those_A": 3.58, "Voronoi_volume_A3": 11.9, "from_the_nearest_Cu_site_A": 0.03, "Bader_charge_e": -0.75}, "over_the_lowest_form_eV": {"r²SCAN": 0.08}}], "lowest_form_over_the_lowest_state_of_S_here_eV": {"r²SCAN": 0.0, "PBEsol": 0.0, "RPBE": 0.0}}, {"defect": "S in place of Cu, with one Cu vacancy", "searched": {"PET-MAD": {"starts": 59, "forms": 27, "paths": 67}, "r²SCAN": {"forms": 7, "paths": 3, "further_tops_looked_at": 7}}, "forms": [{"form": "A", "S": {"height_A": 0.23, "neighbours_A": {"Cu": [2.4, 2.4, 2.41, 2.42, 2.57, 2.58, 2.67, 2.69, 2.7, 2.77, 2.77]}, "next_atom_beyond_those_A": 3.42, "Voronoi_volume_A3": 13.0, "from_the_nearest_Cu_site_A": 0.26, "Bader_charge_e": -0.74}, "emptiest_Cu_site_before_it_was_emptied": {"height_A": 2.07, "neighbours_A": {"Cu": [2.53, 2.53, 2.53, 2.53, 2.53, 2.53, 2.53, 2.53, 2.53, 2.53, 2.53, 2.53]}, "next_atom_beyond_those_A": 3.57, "Voronoi_volume_A3": 11.4}, "nearest_atom_to_that_site_now_A": 2.27, "S_to_that_A": 2.27, "over_the_lowest_form_eV": {"r²SCAN": 0.0}}, {"form": "B", "S": {"height_A": 2.28, "neighbours_A": {"Cu": [2.41, 2.41, 2.42, 2.42, 2.56, 2.57, 2.69, 2.7, 2.7, 2.7, 2.79]}, "next_atom_beyond_those_A": 3.42, "Voronoi_volume_A3": 13.0, "from_the_nearest_Cu_site_A": 0.26, "Bader_charge_e": -0.74}, "emptiest_Cu_site_before_it_was_emptied": {"height_A": 4.13, "neighbours_A": {"Cu": [2.53, 2.53, 2.53, 2.53, 2.53, 2.53, 2.53, 2.53, 2.53, 2.53, 2.53, 2.53]}, "next_atom_beyond_those_A": 3.57, "Voronoi_volume_A3": 11.4}, "nearest_atom_to_that_site_now_A": 2.26, "S_to_that_A": 2.26, "over_the_lowest_form_eV": {"r²SCAN": 0.01}}, {"form": "C", "S": {"height_A": 1.81, "neighbours_A": {"Cu": [2.39, 2.39, 2.4, 2.41, 2.57, 2.58, 2.7, 2.7, 2.72, 2.72, 2.83]}, "next_atom_beyond_those_A": 3.4, "Voronoi_volume_A3": 13.1, "from_the_nearest_Cu_site_A": 0.31, "Bader_charge_e": -0.74}, "emptiest_Cu_site_before_it_was_emptied": {"height_A": 0.0, "neighbours_A": {"Cu": [2.53, 2.53, 2.53, 2.53, 2.53, 2.53, 2.53, 2.53, 2.53, 2.53, 2.53, 2.53]}, "next_atom_beyond_those_A": 3.58, "Voronoi_volume_A3": 11.4}, "nearest_atom_to_that_site_now_A": 2.23, "S_to_that_A": 2.23, "over_the_lowest_form_eV": {"r²SCAN": 0.02}}, {"form": "D", "S": {"height_A": 2.04, "neighbours_A": {"Cu": [2.38, 2.4, 2.41, 2.42, 2.56, 2.58, 2.69, 2.72, 2.74, 2.74, 2.81]}, "next_atom_beyond_those_A": 3.39, "Voronoi_volume_A3": 13.1, "from_the_nearest_Cu_site_A": 0.28, "Bader_charge_e": -0.74}, "emptiest_Cu_site_before_it_was_emptied": {"height_A": 2.07, "neighbours_A": {"Cu": [2.53, 2.53, 2.53, 2.53, 2.53, 2.53, 2.53, 2.53, 2.53, 2.53, 2.53, 2.53]}, "next_atom_beyond_those_A": 3.57, "Voronoi_volume_A3": 11.4}, "nearest_atom_to_that_site_now_A": 2.25, "S_to_that_A": 2.25, "over_the_lowest_form_eV": {"r²SCAN": 0.04}}, {"form": "E", "S": {"height_A": 3.87, "neighbours_A": {"Cu": [2.39, 2.39, 2.39, 2.4, 2.57, 2.58, 2.72, 2.73, 2.73, 2.74, 2.86]}, "next_atom_beyond_those_A": 3.38, "Voronoi_volume_A3": 13.2, "from_the_nearest_Cu_site_A": 0.32, "Bader_charge_e": -0.74}, "emptiest_Cu_site_before_it_was_emptied": {"height_A": 2.07, "neighbours_A": {"Cu": [2.53, 2.53, 2.53, 2.53, 2.53, 2.53, 2.53, 2.53, 2.53, 2.53, 2.53, 2.53]}, "next_atom_beyond_those_A": 3.57, "Voronoi_volume_A3": 11.4}, "nearest_atom_to_that_site_now_A": 2.21, "S_to_that_A": 2.21, "over_the_lowest_form_eV": {"r²SCAN": 0.07}}], "lowest_form_over_the_lowest_state_of_S_here_eV": {"r²SCAN": 0.72, "PBEsol": 0.86, "RPBE": 0.62}, "main_hops": [{"hop": 1, "between_forms": ["D", "D"], "atoms_that_move_A": [["S", 1.97]], "S_at_the_top": {"height_A": 1.86, "neighbours_A": {"Cu": [2.22, 2.23, 2.32, 2.34, 2.55, 2.55]}, "next_atom_beyond_those_A": 3.03, "Voronoi_volume_A3": 14.2, "Bader_charge_e": -0.72}, "top_over_its_two_ends_eV": {"r²SCAN": [0.18, 0.18]}, "top_over_the_lowest_form_eV": {"r²SCAN": 0.22}}, {"hop": 2, "between_forms": ["B", "D"], "atoms_that_move_A": [["Cu", 2.5]], "Cu_at_the_top": {"height_A": 3.08, "neighbours_A": {"S": [2.26], "Cu": [2.34, 2.37, 2.37, 2.73, 2.75, 2.75, 2.78]}, "next_atom_beyond_those_A": 3.27, "Voronoi_volume_A3": 14.5, "Bader_charge_e": 0.2}, "top_over_its_two_ends_eV": {"r²SCAN": [0.73, 0.7]}, "top_over_the_lowest_form_eV": {"r²SCAN": 0.73}}, {"hop": 3, "between_forms": ["D", "C"], "atoms_that_move_A": [["Cu", 2.51]], "Cu_at_the_top": {"height_A": 1.06, "neighbours_A": {"S": [2.26], "Cu": [2.34, 2.37, 2.37]}, "next_atom_beyond_those_A": 2.74, "Voronoi_volume_A3": 14.5, "Bader_charge_e": 0.2}, "top_over_its_two_ends_eV": {"r²SCAN": [0.72, 0.73]}, "top_over_the_lowest_form_eV": {"r²SCAN": 0.75}}], "lowest_route_along_[1-10]": {"hops_in_a_repeat": 6, "repeat_A": {"[1-10]": 1.26, "[11-2]": 2.19}, "highest_hop": 3, "migration_barrier_eV": {"r²SCAN": 0.75, "PBEsol": 0.75, "RPBE": 0.65}}, "lowest_route_along_[11-2]": {"hops_in_a_repeat": 6, "repeat_A": {"[1-10]": 1.26, "[11-2]": 2.19}, "highest_hop": 3, "migration_barrier_eV": {"r²SCAN": 0.75, "PBEsol": 0.75, "RPBE": 0.65}}}, {"defect": "S as an interstitial, or on a site beside an interstitial Cu atom", "searched": {"PET-MAD": {"starts": 100, "forms": 14, "paths": 340}, "r²SCAN": {"forms": 3, "paths": 1, "further_tops_looked_at": 27}}, "forms": [{"form": "A", "S": {"height_A": 0.96, "neighbours_A": {"Cu": [2.09, 2.1, 2.11, 2.18, 2.2, 2.23]}, "next_atom_beyond_those_A": 2.68, "Voronoi_volume_A3": 9.6, "from_the_nearest_Cu_site_A": 1.58, "Bader_charge_e": -0.79}, "over_the_lowest_form_eV": {"r²SCAN": 0.0}}, {"form": "B", "S": {"height_A": 0.97, "neighbours_A": {"Cu": [2.08, 2.12, 2.12, 2.17, 2.18, 2.23]}, "next_atom_beyond_those_A": 2.79, "Voronoi_volume_A3": 9.6, "from_the_nearest_Cu_site_A": 1.49, "Bader_charge_e": -0.79}, "over_the_lowest_form_eV": {"r²SCAN": 0.01}}, {"form": "C", "S": {"height_A": 0.98, "neighbours_A": {"Cu": [2.08, 2.1, 2.14, 2.15, 2.22, 2.23]}, "next_atom_beyond_those_A": 2.76, "Voronoi_volume_A3": 9.6, "from_the_nearest_Cu_site_A": 1.52, "Bader_charge_e": -0.79}, "over_the_lowest_form_eV": {"r²SCAN": 0.01}}], "lowest_form_over_the_lowest_state_of_S_here_eV": {"r²SCAN": 1.88, "PBEsol": 1.98, "RPBE": 1.55}, "main_hops": [{"hop": 1, "between_forms": ["B", "A"], "atoms_that_move_A": [["S", 2.82]], "S_at_the_top": {"height_A": 0.92, "neighbours_A": {"Cu": [2.05, 2.07, 2.27, 2.27, 2.29, 2.29]}, "next_atom_beyond_those_A": 2.79, "Voronoi_volume_A3": 10.1, "Bader_charge_e": -0.76}, "top_over_its_two_ends_eV": {"r²SCAN": [0.42, 0.43]}, "top_over_the_lowest_form_eV": {"r²SCAN": 0.43}}], "lowest_route_along_[1-10]": {"hops_in_a_repeat": 2, "repeat_A": {"[1-10]": 1.26, "[11-2]": 2.19}, "highest_hop": 1, "migration_barrier_eV": {"r²SCAN": 0.43, "PBEsol": 0.43, "RPBE": 0.4}}, "lowest_route_along_[11-2]": {"hops_in_a_repeat": 2, "repeat_A": {"[1-10]": 1.26, "[11-2]": 2.19}, "highest_hop": 1, "migration_barrier_eV": {"r²SCAN": 0.43, "PBEsol": 0.43, "RPBE": 0.4}}}], "result": {"in the perfect crystal": {"carried_in_r²SCAN_by": "S in place of Cu, with one Cu vacancy", "activation_energy_eV": {"r²SCAN": 1.47, "PBEsol": 1.61, "RPBE": 1.28}}, "along [1-10]": {"carried_in_r²SCAN_by": "S in place of Cu, with one Cu vacancy", "activation_energy_eV": {"r²SCAN": 1.47, "PBEsol": 1.61, "RPBE": 1.27}}, "along [11-2]": {"carried_in_r²SCAN_by": "S in place of Cu, with one Cu vacancy", "activation_energy_eV": {"r²SCAN": 1.47, "PBEsol": 1.61, "RPBE": 1.27}}, "segregation_energy_eV_negative_if_bound": {"r²SCAN": -0.01, "PBEsol": -0.01, "RPBE": -0.01}, "easiest_top_over_the_lowest_state_in_the_perfect_crystal_eV": {"r²SCAN": 1.46, "PBEsol": 1.6, "RPBE": 1.26}, "easiest_direction_less_the_perfect_crystal_eV": {"r²SCAN": 0.0, "PBEsol": 0.0, "RPBE": -0.01}, "with_the_segregation_energy_counted": {"about": "That difference plus the segregation energy is the change in the activation energy of the flux of S, while it's dilute and in equilibrium with the perfect crystal. A strongly bound one soon fills its sites, and then gains less."}, "log10_rates": {"about": "The common logarithm of (kT/h) exp(−E/kT), per second, with that activation energy as E. The prefactor is assumed, and entropies and correlation are left out, so it may be off by a few powers of ten.", "at_100_C": {"easiest direction": {"r²SCAN": -7.0, "PBEsol": -8.9, "RPBE": -4.3, "spread": 4.6}, "perfect crystal": {"r²SCAN": -7.0, "PBEsol": -8.9, "RPBE": -4.4, "spread": 4.5}}, "at_400_C": {"easiest direction": {"r²SCAN": 2.1, "PBEsol": 1.1, "RPBE": 3.6, "spread": 2.5}, "perfect crystal": {"r²SCAN": 2.1, "PBEsol": 1.1, "RPBE": 3.6, "spread": 2.5}}}}, "structures": {"of": "S in place of Cu, with one Cu vacancy, at the boundary, relaxed in r²SCAN", "cell_A": [[7.5851, -4.3793, 0.0], [7.5851, 4.3793, 0.0], [0.0, 0.0, 24.7719]], "boundary_at_z_A": 12.39, "symbols": "Cu Cu Cu Cu Cu Cu Cu Cu Cu Cu Cu Cu Cu Cu Cu Cu Cu Cu Cu Cu Cu Cu Cu Cu Cu Cu Cu Cu Cu Cu Cu Cu Cu Cu Cu Cu Cu Cu Cu Cu Cu Cu Cu Cu Cu Cu Cu Cu Cu Cu Cu Cu Cu Cu Cu Cu Cu Cu Cu Cu Cu Cu Cu Cu Cu Cu Cu Cu Cu Cu Cu Cu Cu Cu Cu Cu Cu Cu Cu Cu Cu Cu Cu Cu Cu Cu Cu Cu Cu Cu Cu Cu Cu Cu Cu Cu Cu Cu Cu Cu Cu Cu Cu Cu Cu Cu Cu Cu Cu Cu Cu Cu Cu Cu Cu Cu Cu Cu Cu Cu Cu Cu Cu Cu Cu Cu Cu Cu Cu Cu Cu Cu Cu Cu Cu Cu Cu Cu Cu Cu Cu Cu S", "lowest_form_A": [[1.26, 0.0, 0.0], [3.79, -0.0, 0.0], [5.06, 2.19, 0.0], [5.06, -2.19, 0.0], [6.32, -0.0, 0.0], [7.58, 2.19, 0.0], [7.58, -2.19, 0.0], [8.85, 0.0, 0.0], [10.11, 2.19, 0.0], [10.11, -2.19, 0.0], [11.38, -0.0, 0.0], [13.91, -0.0, 0.0], [1.26, 1.46, 2.07], [2.52, 0.73, 4.14], [1.26, 0.01, 6.2], [1.27, 1.46, 8.28], [2.52, 0.74, 14.47], [1.25, 1.46, 16.51], [1.26, 0.0, 18.58], [2.52, 0.73, 20.64], [1.26, 1.46, 22.7], [3.79, 1.46, 2.07], [5.05, 0.73, 4.13], [3.78, 0.01, 6.2], [3.77, 1.46, 8.27], [5.02, 0.73, 10.3], [3.78, 0.01, 12.36], [5.04, 0.73, 14.45], [3.78, 1.46, 16.52], [3.78, 0.0, 18.58], [5.05, 0.73, 20.64], [3.79, 1.46, 22.71], [5.05, 3.65, 2.07], [6.32, 2.92, 4.13], [5.05, 2.19, 6.19], [5.04, 3.65, 8.25], [6.29, 2.92, 10.31], [5.03, 2.19, 12.37], [6.29, 2.92, 14.45], [5.04, 3.65, 16.52], [5.05, 2.19, 18.58], [6.31, 2.92, 20.64], [5.05, 3.65, 22.7], [5.05, -0.73, 2.07], [6.32, -1.46, 4.13], [5.06, -2.19, 6.2], [5.04, -0.72, 8.25], [6.31, -1.45, 10.31], [5.03, -2.19, 12.38], [6.31, -1.46, 14.45], [5.05, -0.73, 16.52], [5.05, -2.19, 18.58], [6.32, -1.46, 20.64], [5.05, -0.73, 22.7], [6.32, 1.46, 2.07], [7.58, 0.73, 4.13], [6.32, 0.0, 6.19], [6.3, 1.46, 8.25], [7.57, 0.75, 10.31], [6.28, 0.01, 12.37], [7.57, 0.74, 14.45], [6.3, 1.46, 16.52], [6.31, 0.0, 18.58], [7.58, 0.73, 20.64], [6.32, 1.46, 22.7], [7.58, 3.65, 2.07], [8.85, 2.92, 4.13], [7.57, 2.2, 6.19], [7.58, 3.66, 8.26], [8.85, 2.94, 10.3], [7.55, 2.18, 12.39], [8.83, 2.92, 14.46], [7.57, 3.65, 16.51], [7.58, 2.19, 18.58], [8.84, 2.92, 20.64], [7.58, 3.65, 22.7], [7.58, -0.73, 2.07], [8.85, -1.46, 4.14], [7.58, -2.19, 6.19], [7.58, -0.72, 8.25], [8.84, -1.43, 10.3], [7.55, -2.16, 12.38], [8.83, -1.45, 14.46], [7.57, -0.72, 16.52], [7.58, -2.19, 18.58], [8.84, -1.46, 20.64], [7.58, -0.73, 22.7], [8.85, 1.46, 2.07], [10.11, 0.73, 4.13], [8.84, 0.01, 6.2], [8.84, 1.48, 8.26], [10.11, 0.74, 10.31], [8.82, 0.0, 12.38], [10.1, 0.74, 14.45], [8.84, 1.46, 16.52], [8.84, 0.0, 18.58], [10.1, 0.73, 20.64], [8.84, 1.46, 22.71], [10.11, 3.65, 2.07], [11.38, 2.92, 4.14], [10.11, 2.2, 6.19], [10.11, 3.67, 8.27], [11.38, 2.92, 10.3], [10.11, 2.17, 12.38], [11.37, 2.92, 14.46], [10.1, 3.65, 16.51], [10.1, 2.19, 18.58], [11.37, 2.92, 20.64], [10.11, 3.65, 22.7], [10.11, -0.73, 2.07], [11.37, -1.46, 4.13], [10.11, -2.18, 6.2], [10.1, -0.73, 8.25], [11.35, -1.47, 10.3], [10.1, -2.18, 12.36], [11.35, -1.46, 14.45], [10.1, -0.72, 16.52], [10.1, -2.19, 18.58], [11.37, -1.46, 20.64], [10.11, -0.73, 22.7], [11.37, 1.46, 2.07], [12.64, 0.73, 4.13], [11.37, 0.01, 6.19], [11.37, 1.47, 8.25], [12.64, 0.73, 10.31], [11.35, -0.01, 12.37], [12.63, 0.73, 14.45], [11.37, 1.46, 16.52], [11.37, 0.0, 18.58], [12.64, 0.73, 20.64], [11.37, 1.46, 22.7], [13.9, 1.46, 2.07], [15.17, 0.73, 4.13], [13.9, 0.0, 6.19], [13.91, 1.46, 8.26], [15.17, 0.75, 10.31], [13.86, 0.01, 12.39], [15.15, 0.73, 14.46], [13.89, 1.46, 16.51], [13.9, 0.0, 18.58], [15.16, 0.73, 20.64], [13.9, 1.46, 22.7], [1.37, 0.08, 12.16]], "top_of_the_easiest_route_A": [[1.26, 0.0, 0.0], [3.79, 0.0, 0.0], [5.06, 2.19, 0.0], [5.06, -2.19, 0.0], [6.32, 0.0, 0.0], [7.58, 2.19, 0.0], [7.58, -2.19, 0.0], [8.85, 0.0, 0.0], [10.11, 2.19, 0.0], [10.11, -2.19, 0.0], [11.38, 0.0, 0.0], [13.91, 0.0, 0.0], [1.25, 1.45, 2.06], [2.51, 0.71, 4.13], [1.22, -0.02, 6.18], [1.21, 1.45, 8.22], [1.3, 0.04, 12.4], [2.57, 0.77, 14.44], [1.29, 1.5, 16.52], [1.28, 0.03, 18.58], [2.54, 0.75, 20.64], [1.27, 1.47, 22.7], [3.78, 1.45, 2.07], [5.04, 0.72, 4.14], [3.76, -0.02, 6.2], [3.78, 1.43, 8.26], [4.38, 0.39, 11.33], [5.06, 0.77, 14.41], [3.82, 1.5, 16.51], [3.81, 0.03, 18.58], [5.07, 0.75, 20.64], [3.8, 1.47, 22.7], [5.05, 3.64, 2.07], [6.3, 2.91, 4.14], [5.03, 2.17, 6.21], [5.02, 3.62, 8.27], [6.28, 2.89, 10.34], [5.12, 2.33, 12.47], [6.36, 2.98, 14.49], [5.07, 3.7, 16.53], [5.07, 2.22, 18.58], [6.33, 2.94, 20.65], [5.06, 3.66, 22.7], [5.05, -0.74, 2.07], [6.3, -1.47, 4.14], [5.03, -2.21, 6.18], [5.03, -0.75, 8.26], [6.24, -1.39, 10.34], [5.03, -2.06, 12.37], [6.33, -1.42, 14.47], [5.07, -0.69, 16.5], [5.08, -2.16, 18.57], [6.33, -1.44, 20.64], [5.06, -0.72, 22.7], [6.31, 1.45, 2.07], [7.56, 0.72, 4.14], [6.29, -0.02, 6.21], [6.26, 1.42, 8.3], [7.52, 0.73, 10.34], [6.4, 0.06, 12.45], [7.62, 0.78, 14.48], [6.33, 1.49, 16.52], [6.34, 0.03, 18.58], [7.59, 0.75, 20.64], [6.32, 1.47, 22.71], [7.57, 3.64, 2.07], [8.82, 2.91, 4.12], [7.55, 2.17, 6.2], [7.51, 3.62, 8.25], [8.79, 2.87, 10.32], [7.62, 2.24, 12.41], [8.88, 2.97, 14.45], [7.61, 3.69, 16.53], [7.6, 2.22, 18.58], [8.86, 2.94, 20.64], [7.59, 3.66, 22.71], [7.58, -0.74, 2.07], [8.83, -1.47, 4.13], [7.56, -2.2, 6.19], [7.55, -0.74, 8.27], [8.79, -1.44, 10.33], [7.59, -2.13, 12.41], [8.88, -1.42, 14.46], [7.61, -0.7, 16.52], [7.6, -2.16, 18.58], [8.86, -1.44, 20.64], [7.59, -0.72, 22.7], [8.84, 1.45, 2.07], [10.09, 0.72, 4.12], [8.82, -0.02, 6.19], [8.8, 1.44, 8.26], [10.08, 0.67, 10.31], [8.88, 0.03, 12.4], [10.14, 0.78, 14.47], [8.87, 1.5, 16.53], [8.86, 0.03, 18.59], [10.12, 0.75, 20.64], [8.85, 1.47, 22.71], [10.1, 3.64, 2.06], [11.36, 2.91, 4.13], [10.07, 2.17, 6.18], [10.07, 3.6, 8.21], [11.32, 2.76, 10.24], [10.13, 2.23, 12.39], [11.39, 2.98, 14.43], [10.14, 3.69, 16.51], [10.13, 2.22, 18.58], [11.39, 2.94, 20.64], [10.12, 3.66, 22.7], [10.11, -0.74, 2.07], [11.36, -1.48, 4.13], [10.08, -2.21, 6.19], [10.09, -0.75, 8.25], [11.39, -1.49, 10.35], [10.17, -2.15, 12.42], [11.4, -1.4, 14.48], [10.13, -0.69, 16.52], [10.13, -2.16, 18.58], [11.39, -1.44, 20.64], [10.12, -0.72, 22.7], [11.37, 1.45, 2.06], [12.62, 0.72, 4.12], [11.35, -0.02, 6.18], [11.34, 1.41, 8.21], [12.63, 0.7, 10.32], [11.39, 0.06, 12.39], [12.66, 0.79, 14.45], [11.4, 1.5, 16.52], [11.39, 0.03, 18.58], [12.65, 0.75, 20.64], [11.38, 1.47, 22.7], [13.9, 1.46, 2.06], [15.15, 0.72, 4.12], [13.87, -0.01, 6.19], [13.87, 1.46, 8.26], [15.1, 0.75, 10.32], [13.93, 0.08, 12.4], [15.21, 0.78, 14.45], [13.94, 1.49, 16.52], [13.92, 0.03, 18.59], [15.18, 0.75, 20.64], [13.91, 1.47, 22.7], [2.41, 0.64, 10.25]]}, "run_times": ["search for forms and paths on the learned potential PET-MAD, 19 runs (107 to 145 atoms): 2 to 5,277 s each on 8 vCPUs (AMD EPYC, Intel Xeon).", "search for forms and paths on the learned potential PET-MAD, 2 runs (143 to 145 atoms): 366 to 2,429 s each on 16 vCPUs (AMD EPYC, Intel Xeon).", "r²SCAN relaxations of forms, paths and saddles in the DFT code, 37 runs (107 to 145 atoms): 87 to 2,380 s each on 8 vCPUs (AMD EPYC, Intel Xeon).", "r²SCAN single point, with a search for lower electronic states, in the DFT code, 4 runs (108 to 144 atoms): 371 to 1,503 s each on 16 vCPUs (AMD EPYC, Intel Xeon).", "PBEsol stresses of the perfect crystal, for its lattice, in the DFT code (1 atoms): 4 s on 16 vCPUs (AMD EPYC).", "PBEsol single point, with a search for lower electronic states, in the DFT code, 8 runs (143 to 145 atoms): 23 to 30 s each on one H100.", "RPBE stresses of the perfect crystal, for its lattice, in the DFT code (1 atoms): 5 s on 16 vCPUs (AMD EPYC).", "RPBE single point, with a search for lower electronic states, in the DFT code, 8 runs (143 to 145 atoms): 24 to 34 s each on one H100.", "r²SCAN single point, with a search for lower electronic states, in the DFT code, 13 runs (107 to 145 atoms): 41 to 57 s each on one H100.", "PBEsol single point, with a search for lower electronic states, in the DFT code (144 atoms): 567 s on 16 vCPUs (AMD EPYC).", "RPBE single point, with a search for lower electronic states, in the DFT code (144 atoms): 441 s on 16 vCPUs (AMD EPYC).", "r²SCAN single point, with a search for lower electronic states, in the DFT code, 3 runs (107 to 108 atoms): 30 to 33 s each on one H200.", "PBEsol single point, with a search for lower electronic states, in the DFT code, 4 runs (107 to 108 atoms): 311 to 346 s each on 8 vCPUs (AMD EPYC).", "RPBE single point, with a search for lower electronic states, in the DFT code, 4 runs (107 to 108 atoms): 335 to 354 s each on 8 vCPUs (AMD EPYC)."]}